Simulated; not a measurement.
{"subject": "A substitution in water: the Si–O bond of Si(OSiH₃)(OH)₂–OH, attacked in water by water, helped by H₃PO₄, with 3 further water molecules", "context": "The cluster is a free molecule that stands for one site of SiO₂, with no lattice to hold it. The etchant is met in hot phosphoric acid. Clusters and etchants are crossed systematically, so this needn't be a workable etch, and one step's rate isn't a film's etch rate.", "cluster_smiles": "O[Si:1](O)(O[SiH3])[OH:2]", "etchant_smiles": "[OH2:3].OP(O)(O)=O", "numbered_atoms": "1 is the centre, 2 leaves it, and 3 or an atom like it attacks. Protons on N, O, S and halogens are free to move, so the names are of the starting forms.", "total_charge": 0, "method": {"search": "A learned potential (OrbMol-v2), with a correction for the solvent that we fitted to DFT, searched at random for the complexes, intermediates and saddles, with protons passing directly or by way of the other molecules. It kept only paths on which the named etchant breaks the named bond, though a water may bind the centre too, and which leave the cluster's other bonds whole. So an attack by another of the molecules, on another bond or on a capping group may be faster. Most of that search ran on a quicker network that we taught to copy the potential, which then refined the lowest. All structures are closed shells, so no path by way of radicals, or of the solid's own electrons and holes, was searched.", "structures_and_vibrations": "B3LYP-D4 in PySCF, in a C-PCM continuum of water with SMD's radii (but at least 2 Å for metals), then converged the lowest candidates, followed each saddle downhill to both its ends by relaxations in short steps, and gave the vibrations, by differences of its forces. Its basis is def2-SVP on H to F, and def2-TZVP on heavier atoms without the main groups' f functions, with diffuse functions on N, chalcogens and halogens. Every structure, vibration and energy here is from DFT or beyond. ", "energies": "Final energies are single points by PySCF, in the def2-TZVPD basis with density fitting, in SMD's continuum of water at 25 °C, with SMD18's radii for Br and I and at least 2 Å for each metal. Elements past Kr have def2's scalar-relativistic core potentials, and there is no other relativity, no spin–orbit coupling and no counterpoise correction. The second continuum is C-PCM, with 1.2 times the van der Waals radii (1.32 Å for H, and at least 2.4 Å for metals) and no surface tensions. The values in a vacuum are on the same structures. There most ions with two or more negative charges don't bind their last electrons, which only the basis holds in.", "charges_and_bond_orders": "Charges, Wiberg's bond orders (both in intrinsic atomic orbitals) and frontier levels are ωB97M-V's in SMD. Atoms are numbered by their lines in that point's own structure, and angles are in degrees.", "free_energies": "A free energy adds to each method's energy the zero-point and thermal terms of a rigid rotor and harmonic oscillator, with Grimme's free-rotor entropy for soft modes, at 1 mol/L. Each state is the lowest arrangement that was found for it, with no symmetry number or entropy of conformers, so values are for one bond. Changes of conformer and of hydrogen bonds, the moves of protons away from an intermediate's centre or within the reactants' and products' complexes, and a metal's uptake of water are all taken to be fast.", "barriers_and_rates": "The barrier is the largest rise in free energy along the path, from the separate reactants, their complex, or any intermediate that is reached before that rise's top. B3LYP-D4, with estimated thermal terms, judges which minima off the path are so reached. But where such a minimum seemed deep enough to raise the barrier, and its way in lay within about 30 kJ/mol of that top, ωB97M-V at 25 °C settles it for all methods. Every method's barrier is along the path that is lowest by ωB97M-V, which needn't be its own lowest. Rates are Eyring's, with no tunnelling or recrossing. The continuum is that of pure water at 25 °C at every temperature, which is a rough stand-in for a hot or concentrated bath, and its own entropy is counted in the energy. Bringing molecules together costs a gas's entropy here, so a barrier from the separate reactants probably grows too fast with temperature, by roughly 15 kJ/mol in 100 K, and these rates give no reliable activation energy."}, "known_errors": "These calculations missed their check against measurements, in every method. On 31 measured rates of molecules in water, ωB97M-V's barriers are 13 kJ/mol (17%) off on average, which is over a hundredfold in rate. It orders 49 of 53 clearly different pairs of molecules' rates rightly, but its differences are about as far off as the measured ones are large. Against 19 etch rates of Si, Ge and their compounds, each taken as one site's barrier, it's 27 kJ/mol (30%) off, and orders only 16 of 21 clear pairs rightly, so it doesn't predict selectivities. Its 22 activation energies are 30 kJ/mol (51%) too low on average. No molecule tested an oxidation, fluoride's attack on Si, or any bond of Si or Ge but Si–O, and nothing tested HfO₂, ZrO₂, a low-k film or any III–V compound but AlN. For Si–O bonds, ωB97M-V's barriers are 13 kJ/mol (19%) too high on average for four methylsiloxanes with H₃O⁺ and OH⁻, but 30 (30%) too low against six etch rates of silica. Water's own path also runs in such a bath, so a barrier above water's doesn't mean that this etchant slows the step. In our own tests, three new searches in place of the one, with an earlier and less thorough way of following them up, moved 102 barriers by 4 kJ/mol (6%) on average, 13 of them by over 10, and by at most 26. Converging and vibrating the structures again in a triple-zeta basis on every atom moved 21 smaller cases' barriers by 1.2 kJ/mol (1.4%) on average, and by at most 4. The forces leave out the grid's response. Adding it, on a finer grid, moved 34 structures' free energies by 0.3 kJ/mol on average (0.4% of a typical barrier), and by at most 3.", "separate_reactants": {"about": "The zero of every level is the cluster alone at 1 mol/L, and the etchant together with its waters at 1 mol/L, each in the continuum.", "cluster": {"centre": "Si2", "centre's_charge": 1.97, "centre's_neighbours": [{"atoms": "Si2–O4", "group": "OH, which leaves", "length_ang": 1.633, "bond_order": 0.75, "charge": -0.91, "hydrogen_bonds_accepted": 0}, {"atoms": "Si2–O1", "group": "OH", "length_ang": 1.633, "bond_order": 0.75, "charge": -0.91, "hydrogen_bonds_accepted": 0, "angle_from_the_leaving_atom": 102}, {"atoms": "Si2–O3", "group": "OH", "length_ang": 1.638, "bond_order": 0.75, "charge": -0.92, "hydrogen_bonds_accepted": 0, "angle_from_the_leaving_atom": 113}, {"atoms": "Si2–O5", "group": "O(Si)", "length_ang": 1.618, "bond_order": 0.72, "charge": -1.03, "hydrogen_bonds_accepted": 0, "angle_from_the_leaving_atom": 112}], "highest_filled_eV": -11.136, "lowest_empty_eV": 0.59}, "etchant_with_its_waters": {"molecules": "H₃PO₄ + 4 H₂O", "highest_filled_eV": -11.133}}, "mechanism": "associative: the centre takes a new group, and the bond breaks afterwards", "lowest_path_found": [{"point": "the reactants' complex", "molecules": "Si₂H₆O₄ + H₃PO₄ + 4 H₂O", "free_energy_at_25_C_kJ_per_mol": {"ωB97M-V": 18.9, "PBE0-D3(BJ)": 10.4, "r²SCAN-D4": 9.2, "LC-ωPBE-D3(BJ)": 17.5, "ωB97M-V in C-PCM": 15.7}, "energy_without_thermal_terms_by_ωB97M-V_kJ_per_mol": -49.2, "centre": "Si2", "centre's_charge": 1.95, "centre's_neighbours": [{"atoms": "Si2–O6", "group": "OH, which leaves", "length_ang": 1.638, "bond_order": 0.73, "charge": -0.91, "hydrogen_bonds_accepted": 1}, {"atoms": "Si2–O1", "group": "OH", "length_ang": 1.626, "bond_order": 0.78, "charge": -0.94, "hydrogen_bonds_accepted": 0, "angle_from_the_leaving_atom": 112}, {"atoms": "Si2–O3", "group": "OH", "length_ang": 1.638, "bond_order": 0.75, "charge": -0.92, "hydrogen_bonds_accepted": 0, "angle_from_the_leaving_atom": 112}, {"atoms": "Si2–O4", "group": "O(Si)", "length_ang": 1.62, "bond_order": 0.72, "charge": -1.02, "hydrogen_bonds_accepted": 0, "angle_from_the_leaving_atom": 106}]}, {"point": "saddle 1", "what": "Between the two ends of its descents, Si2–O14 forms and H26 moves from O11 to O6.", "unstable_mode_per_cm": "637i", "that_mode_mostly_changes": ["O6–H26", "O11–H26"], "free_energy_at_25_C_kJ_per_mol": {"ωB97M-V": 69.2, "PBE0-D3(BJ)": 64.5, "r²SCAN-D4": 59.2, "LC-ωPBE-D3(BJ)": 65.9, "ωB97M-V in C-PCM": 67.4}, "energy_without_thermal_terms_by_ωB97M-V_kJ_per_mol": 5.6, "note": "By ωB97M-V, with the thermal terms, it lies under a neighbouring minimum, and so is no barrier from that side.", "centre": "Si2", "centre's_charge": 1.9, "centre's_neighbours": [{"atoms": "Si2–O6", "group": "OH, which leaves", "length_ang": 1.792, "bond_order": 0.5, "charge": -0.78, "hydrogen_bonds_accepted": 1}, {"atoms": "Si2–O1", "group": "OH", "length_ang": 1.639, "bond_order": 0.74, "charge": -0.94, "hydrogen_bonds_accepted": 0, "angle_from_the_leaving_atom": 95}, {"atoms": "Si2–O3", "group": "OH", "length_ang": 1.651, "bond_order": 0.75, "charge": -0.91, "hydrogen_bonds_accepted": 0, "angle_from_the_leaving_atom": 90}, {"atoms": "Si2–O4", "group": "O(Si)", "length_ang": 1.64, "bond_order": 0.69, "charge": -1.02, "hydrogen_bonds_accepted": 0, "angle_from_the_leaving_atom": 96}, {"atoms": "Si2–O14", "group": "OH₂", "length_ang": 2.003, "bond_order": 0.34, "charge": -0.71, "hydrogen_bonds_accepted": 0, "angle_from_the_leaving_atom": 175}], "other_changing_bonds": [{"atoms": "O6–H26", "length_ang": 1.216, "bond_order": 0.4}, {"atoms": "O11–H26", "length_ang": 1.194, "bond_order": 0.43}]}, {"point": "intermediate 1", "what": "an adduct", "molecules": "Si₂H₉O₅⁺ + H₂PO₄⁻ + 3 H₂O", "free_energy_at_25_C_kJ_per_mol": {"ωB97M-V": 80.1, "PBE0-D3(BJ)": 77.5, "r²SCAN-D4": 71.5, "LC-ωPBE-D3(BJ)": 77.0, "ωB97M-V in C-PCM": 88.8}, "energy_without_thermal_terms_by_ωB97M-V_kJ_per_mol": 4.7, "centre": "Si2", "centre's_charge": 1.9, "centre's_neighbours": [{"atoms": "Si2–O6", "group": "OH₂, which leaves", "length_ang": 1.893, "bond_order": 0.4, "charge": -0.69, "hydrogen_bonds_accepted": 0}, {"atoms": "Si2–O1", "group": "OH", "length_ang": 1.65, "bond_order": 0.73, "charge": -0.89, "hydrogen_bonds_accepted": 1, "angle_from_the_leaving_atom": 93}, {"atoms": "Si2–O3", "group": "OH", "length_ang": 1.645, "bond_order": 0.75, "charge": -0.9, "hydrogen_bonds_accepted": 0, "angle_from_the_leaving_atom": 86}, {"atoms": "Si2–O4", "group": "O(Si)", "length_ang": 1.629, "bond_order": 0.7, "charge": -1.02, "hydrogen_bonds_accepted": 0, "angle_from_the_leaving_atom": 90}, {"atoms": "Si2–O13", "group": "OH₂", "length_ang": 1.86, "bond_order": 0.43, "charge": -0.71, "hydrogen_bonds_accepted": 0, "angle_from_the_leaving_atom": 177}]}, {"point": "saddle 2", "what": "Between the two ends of its descents, Si2–O6 breaks, H22 moves from O13 to O7 and H23 moves from O7 to O12.", "unstable_mode_per_cm": "543i", "that_mode_mostly_changes": ["O7–H22", "O13–H22"], "free_energy_at_25_C_kJ_per_mol": {"PBE0-D3(BJ)": 73.9, "r²SCAN-D4": 66.5, "LC-ωPBE-D3(BJ)": 74.3, "ωB97M-V in C-PCM": 85.9}, "energy_without_thermal_terms_by_ωB97M-V_kJ_per_mol": 9.3, "note": "By ωB97M-V, with the thermal terms, it lies under a neighbouring minimum, and so is no barrier from that side.", "centre": "Si2", "centre's_charge": 1.89, "centre's_neighbours": [{"atoms": "Si2–O6", "group": "OH₂, which leaves", "length_ang": 1.953, "bond_order": 0.36, "charge": -0.69, "hydrogen_bonds_accepted": 0}, {"atoms": "Si2–O1", "group": "OH", "length_ang": 1.654, "bond_order": 0.72, "charge": -0.89, "hydrogen_bonds_accepted": 1, "angle_from_the_leaving_atom": 91}, {"atoms": "Si2–O3", "group": "OH", "length_ang": 1.651, "bond_order": 0.74, "charge": -0.91, "hydrogen_bonds_accepted": 0, "angle_from_the_leaving_atom": 84}, {"atoms": "Si2–O4", "group": "O(Si)", "length_ang": 1.634, "bond_order": 0.69, "charge": -1.02, "hydrogen_bonds_accepted": 0, "angle_from_the_leaving_atom": 87}, {"atoms": "Si2–O13", "group": "OH₂", "length_ang": 1.792, "bond_order": 0.5, "charge": -0.77, "hydrogen_bonds_accepted": 0, "angle_from_the_leaving_atom": 177}], "other_changing_bonds": [{"atoms": "O7–H22", "length_ang": 1.214, "bond_order": 0.41}, {"atoms": "O7–H23", "length_ang": 1.029, "bond_order": 0.65}, {"atoms": "O12–H23", "length_ang": 1.515, "bond_order": 0.19}, {"atoms": "O13–H22", "length_ang": 1.201, "bond_order": 0.42}]}, {"point": "the products' complex", "molecules": "Si₂H₆O₄ + H₃PO₄ + 4 H₂O", "free_energy_at_25_C_kJ_per_mol": {"ωB97M-V": 22.0, "PBE0-D3(BJ)": 12.1, "r²SCAN-D4": 13.3, "LC-ωPBE-D3(BJ)": 21.0}, "energy_without_thermal_terms_by_ωB97M-V_kJ_per_mol": -44.5, "centre": "Si2", "centre's_charge": 1.95, "centre's_neighbours": [{"atoms": "Si2–O6", "group": "OH₂, which leaves", "length_ang": 3.693, "bond_order": 0, "charge": -0.76, "hydrogen_bonds_accepted": 1}, {"atoms": "Si2–O1", "group": "OH", "length_ang": 1.625, "bond_order": 0.78, "charge": -0.93, "hydrogen_bonds_accepted": 0}, {"atoms": "Si2–O3", "group": "OH", "length_ang": 1.633, "bond_order": 0.74, "charge": -0.89, "hydrogen_bonds_accepted": 1}, {"atoms": "Si2–O4", "group": "O(Si)", "length_ang": 1.62, "bond_order": 0.73, "charge": -1.02, "hydrogen_bonds_accepted": 0}, {"atoms": "Si2–O15", "group": "OH", "length_ang": 1.646, "bond_order": 0.72, "charge": -0.88, "hydrogen_bonds_accepted": 1}]}], "barrier": {"at_25_C_kJ_per_mol": {"ωB97M-V": 80.1, "PBE0-D3(BJ)": 77.5, "r²SCAN-D4": 71.5, "LC-ωPBE-D3(BJ)": 77.0, "ωB97M-V in C-PCM": 88.8}, "range_over_the_methods_kJ_per_mol": 17.3, "that_range_as_percent_of_ωB97M-V's_barrier": 22, "by_ωB97M-V_it_runs": "from the separate reactants to intermediate 1", "its_parts_by_ωB97M-V_kJ_per_mol": {"energy_in_a_vacuum": -1.6, "the_continuum": 6.3, "zero_point_energy": 14.4, "thermal_enthalpy": -3.7, "minus_T_times_entropy": 64.7}, "the_same_rise_by_the_structures'_B3LYP-D4_kJ_per_mol": 74.8}, "rates": [{"celsius": 25, "barrier_by_ωB97M-V_kJ_per_mol": 80.1, "log10_of_the_rate_per_second_with_1_mol_per_L_of_etchant": {"ωB97M-V": -1.2, "PBE0-D3(BJ)": -0.8, "r²SCAN-D4": 0.3, "LC-ωPBE-D3(BJ)": -0.7, "ωB97M-V in C-PCM": -2.8}, "log10_of_the_dilute_rate_constant_from_the_separate_reactants_by_ωB97M-V_L_per_mol_s": -1.2}, {"celsius": 80, "barrier_by_ωB97M-V_kJ_per_mol": 92.3, "log10_of_the_rate_per_second_with_1_mol_per_L_of_etchant": {"ωB97M-V": -0.8, "PBE0-D3(BJ)": -0.4, "r²SCAN-D4": 0.5, "LC-ωPBE-D3(BJ)": -0.3, "ωB97M-V in C-PCM": -2.1}}, {"celsius": 160, "barrier_by_ωB97M-V_kJ_per_mol": 110.4, "log10_of_the_rate_per_second_with_1_mol_per_L_of_etchant": {"ωB97M-V": -0.4, "PBE0-D3(BJ)": 0.0, "r²SCAN-D4": 0.7, "LC-ωPBE-D3(BJ)": 0.1, "ωB97M-V in C-PCM": -1.4}}], "another_path": {"mechanism": "associative: the centre takes a new group, and the bond breaks afterwards", "points": ["the reactants' complex", "saddle 1", "intermediate 1", {"point": "saddle 3", "what": "Between the two ends of its descents, H22 moves from O13 to O7.", "unstable_mode_per_cm": "531i", "that_mode_mostly_changes": ["O13–H22", "O7–H22"], "free_energy_at_25_C_kJ_per_mol": {"ωB97M-V": 71.5, "PBE0-D3(BJ)": 66.5, "r²SCAN-D4": 59.4, "LC-ωPBE-D3(BJ)": 65.0}, "energy_without_thermal_terms_by_ωB97M-V_kJ_per_mol": 9.8, "note": "By ωB97M-V, with the thermal terms, it lies under a neighbouring minimum, and so is no barrier from that side.", "centre": "Si2", "centre's_charge": 1.89, "centre's_neighbours": [{"atoms": "Si2–O6", "group": "OH₂, which leaves", "length_ang": 1.88, "bond_order": 0.42, "charge": -0.72, "hydrogen_bonds_accepted": 0}, {"atoms": "Si2–O1", "group": "OH", "length_ang": 1.679, "bond_order": 0.68, "charge": -0.87, "hydrogen_bonds_accepted": 1, "angle_from_the_leaving_atom": 91}, {"atoms": "Si2–O3", "group": "OH", "length_ang": 1.655, "bond_order": 0.74, "charge": -0.91, "hydrogen_bonds_accepted": 0, "angle_from_the_leaving_atom": 86}, {"atoms": "Si2–O4", "group": "O(Si)", "length_ang": 1.639, "bond_order": 0.69, "charge": -1.02, "hydrogen_bonds_accepted": 0, "angle_from_the_leaving_atom": 90}, {"atoms": "Si2–O13", "group": "OH", "length_ang": 1.795, "bond_order": 0.5, "charge": -0.78, "hydrogen_bonds_accepted": 1, "angle_from_the_leaving_atom": 179}], "other_changing_bonds": [{"atoms": "O7–H22", "length_ang": 1.187, "bond_order": 0.44}, {"atoms": "O13–H22", "length_ang": 1.227, "bond_order": 0.4}]}, {"point": "intermediate 2", "what": "an adduct", "molecules": "Si₂H₈O₅ + H₃PO₄ + 3 H₂O", "free_energy_at_25_C_kJ_per_mol": {"ωB97M-V": 64.4, "PBE0-D3(BJ)": 63.3, "r²SCAN-D4": 58.8, "LC-ωPBE-D3(BJ)": 60.3, "ωB97M-V in C-PCM": 62.8}, "energy_without_thermal_terms_by_ωB97M-V_kJ_per_mol": -2.6, "centre": "Si2", "centre's_charge": 1.88, "centre's_neighbours": [{"atoms": "Si2–O6", "group": "OH₂, which leaves", "length_ang": 1.95, "bond_order": 0.37, "charge": -0.72, "hydrogen_bonds_accepted": 0}, {"atoms": "Si2–O1", "group": "OH", "length_ang": 1.664, "bond_order": 0.73, "charge": -0.91, "hydrogen_bonds_accepted": 0, "angle_from_the_leaving_atom": 83}, {"atoms": "Si2–O3", "group": "OH", "length_ang": 1.69, "bond_order": 0.65, "charge": -0.86, "hydrogen_bonds_accepted": 1, "angle_from_the_leaving_atom": 85}, {"atoms": "Si2–O4", "group": "O(Si)", "length_ang": 1.639, "bond_order": 0.69, "charge": -1.01, "hydrogen_bonds_accepted": 0, "angle_from_the_leaving_atom": 90}, {"atoms": "Si2–O13", "group": "OH", "length_ang": 1.729, "bond_order": 0.59, "charge": -0.89, "hydrogen_bonds_accepted": 1, "angle_from_the_leaving_atom": 177}]}, {"point": "saddle 4", "what": "Between the two ends of its descents, Si2–O6 breaks.", "unstable_mode_per_cm": "35, which isn't imaginary", "that_mode_mostly_changes": ["Si2–O6"], "free_energy_at_25_C_kJ_per_mol": {"PBE0-D3(BJ)": 75.2, "r²SCAN-D4": 69.7, "LC-ωPBE-D3(BJ)": 76.4, "ωB97M-V in C-PCM": 87.5}, "energy_without_thermal_terms_by_ωB97M-V_kJ_per_mol": 1.5, "centre": "Si2", "centre's_charge": 1.9, "centre's_neighbours": [{"atoms": "Si2–O6", "group": "OH₂, which leaves", "length_ang": 2.095, "bond_order": 0.29, "charge": -0.71, "hydrogen_bonds_accepted": 0}, {"atoms": "Si2–O1", "group": "OH", "length_ang": 1.672, "bond_order": 0.69, "charge": -0.86, "hydrogen_bonds_accepted": 1, "angle_from_the_leaving_atom": 86}, {"atoms": "Si2–O3", "group": "OH", "length_ang": 1.653, "bond_order": 0.74, "charge": -0.91, "hydrogen_bonds_accepted": 0, "angle_from_the_leaving_atom": 81}, {"atoms": "Si2–O4", "group": "O(Si)", "length_ang": 1.631, "bond_order": 0.7, "charge": -1.02, "hydrogen_bonds_accepted": 0, "angle_from_the_leaving_atom": 85}, {"atoms": "Si2–O13", "group": "OH", "length_ang": 1.718, "bond_order": 0.6, "charge": -0.86, "hydrogen_bonds_accepted": 1, "angle_from_the_leaving_atom": 179}]}, "the products' complex"], "barrier_at_25_C_kJ_per_mol": {"ωB97M-V": 80.1, "PBE0-D3(BJ)": 77.5, "r²SCAN-D4": 71.5, "LC-ωPBE-D3(BJ)": 77.0, "ωB97M-V in C-PCM": 88.8}}, "other_saddles_or_held_points": {"about": "These are the structures' own B3LYP-D4 energies, with no thermal terms, above the reactants' complex. None is on the paths above.", "list": [{"between": ["the reactants' complex", "an adduct"], "is_a_saddle": true, "energy_kJ_per_mol": 56.0, "changing_bonds_ang": ["Si–O 2.36"]}, {"between": ["intermediate 1", "an adduct"], "is_a_saddle": true, "energy_kJ_per_mol": 68.1, "changing_bonds_ang": ["O–H 1.21", "O–H 1.20"]}, {"between": ["the products' complex", "an adduct"], "is_a_saddle": true, "energy_kJ_per_mol": 74.8, "changing_bonds_ang": ["O–H 1.23", "O–H 1.47", "O–H 1.05", "O–H 1.19"]}]}, "starts_in_the_search": 8848, "doubts": ["Some of these results are doubtful; see the notes after them."], "series": ["Si–OH, with OH or OSiH₃ on the centre, in which what changes is the number of OSiH₃ groups on the centre", "Si(OSiH₃)(OH)₂–OH with each etchant"], "structures_ang": {"the separate cluster": ["O -1.291 1.929 0.038", "Si -0.788 0.436 0.470", "O 0.247 0.451 1.739", "O -2.203 -0.311 0.795", "O 0.019 -0.307 -0.720", "Si 1.414 -0.958 -1.309", "H -0.630 2.605 -0.171", "H -0.037 0.858 2.571", "H -2.192 -1.245 1.052", "H 2.207 0.100 -1.977", "H 2.203 -1.549 -0.201", "H 1.050 -2.008 -2.287"], "the reactants' complex": ["O -1.316 -0.257 -1.875", "Si -1.910 0.934 -0.941", "O -3.471 1.193 -1.366", "O -1.169 2.356 -1.174", "Si 0.056 3.243 -1.821", "O -1.751 0.588 0.652", "O 0.492 1.494 1.831", "O 3.496 -0.781 -1.316", "P 2.167 -0.691 -0.465", "O 2.465 -1.447 0.863", "O 1.985 0.832 -0.162", "O 1.066 -1.286 -1.276", "O -0.391 -3.421 -0.365", "O 0.821 -1.119 2.750", "O -1.512 -1.904 1.544", "H -0.415 -0.618 -1.664", "H -4.109 0.476 -1.232", "H 0.925 3.745 -0.732", "H 0.847 2.419 -2.764", "H -0.538 4.393 -2.544", "H -1.737 -0.362 0.958", "H -0.412 1.309 1.469", "H 0.503 2.422 2.111", "H 4.291 -0.410 -0.892", "H 1.777 -1.342 1.646", "H 1.415 1.111 0.639", "H 0.175 -2.709 -0.748", "H -0.980 -3.691 -1.085", "H -0.049 -1.459 2.425", "H 0.725 -0.143 2.707", "H -2.256 -2.339 1.987", "H -1.192 -2.531 0.839"], "saddle 1": ["O -0.635 1.859 0.880", "Si 0.581 2.066 -0.199", "O 1.186 3.550 -0.595", "O 1.383 0.706 -0.645", "Si 2.053 -0.202 -1.833", "O -0.500 2.131 -1.626", "O 1.359 0.194 3.083", "O -1.022 -1.835 -1.505", "P -2.135 -0.794 -1.129", "O -3.545 -1.508 -1.345", "O -2.022 0.338 -2.153", "O -2.085 -0.361 0.305", "O -0.135 -3.438 0.313", "O 1.765 2.148 1.415", "O -0.575 -1.522 2.206", "H -1.272 1.132 0.678", "H 1.834 3.946 0.005", "H 2.140 -1.602 -1.363", "H 1.250 -0.133 -3.078", "H 3.420 0.301 -2.120", "H -0.108 2.476 -2.444", "H 1.062 0.530 3.942", "H 0.639 -0.416 2.778", "H -0.724 -2.498 -0.789", "H -3.701 -1.853 -2.242", "H -1.262 1.226 -1.907", "H -0.695 -4.215 0.466", "H -0.245 -2.870 1.116", "H 2.718 2.120 1.226", "H 1.591 1.393 2.071", "H -1.173 -1.074 1.551", "H -1.150 -1.795 2.938"], "intermediate 1": ["O 1.418 0.792 0.394", "Si 0.595 0.045 1.613", "O 1.307 -0.170 3.081", "O -0.911 -0.477 1.280", "Si -1.967 -1.735 1.260", "O 1.275 -1.663 1.163", "O -2.232 2.379 0.932", "O -1.453 1.441 -3.652", "P -1.176 0.818 -2.193", "O -0.786 -0.628 -2.314", "O 0.071 1.700 -1.719", "O -2.397 1.143 -1.381", "O -0.141 1.676 2.120", "O 3.281 -0.459 -1.068", "O 1.116 -2.137 -1.340", "H 2.147 0.317 -0.094", "H 1.165 0.523 3.742", "H -3.321 -1.184 1.028", "H -1.931 -2.441 2.564", "H -1.625 -2.688 0.179", "H 1.210 -1.930 0.172", "H -1.011 1.988 1.611", "H -2.289 1.928 0.034", "H -0.777 1.210 -4.311", "H 0.380 -1.566 -1.721", "H 0.548 1.367 -0.909", "H 0.463 2.436 2.163", "H -2.236 3.331 0.751", "H 2.665 -1.152 -1.391", "H 3.499 0.075 -1.848", "H 2.163 -1.893 1.483", "H 0.949 -3.046 -1.630"], "saddle 2": ["O 1.423 0.891 0.092", "Si 0.830 0.152 1.448", "O 1.800 -0.046 2.770", "O -0.645 -0.542 1.345", "Si -1.550 -1.900 1.520", "O 1.579 -1.559 0.881", "O -2.156 2.187 1.276", "O -2.112 1.276 -3.413", "P -1.568 0.739 -1.998", "O -1.165 -0.688 -2.221", "O -0.297 1.679 -1.774", "O -2.603 1.007 -0.933", "O 0.080 1.674 2.026", "O 3.042 -0.218 -1.740", "O 0.998 -2.049 -1.598", "H 2.089 0.442 -0.496", "H 1.712 0.634 3.455", "H -2.974 -1.495 1.538", "H -1.209 -2.576 2.796", "H -1.318 -2.837 0.396", "H 1.362 -1.830 -0.075", "H -1.026 1.947 1.647", "H -2.327 1.730 0.370", "H -2.558 2.138 -3.363", "H 0.169 -1.538 -1.842", "H 0.323 1.399 -1.041", "H 0.631 2.472 1.977", "H -2.246 3.143 1.131", "H 2.449 -0.990 -1.877", "H 3.878 -0.593 -1.424", "H 2.533 -1.686 1.012", "H 0.860 -2.963 -1.888"], "the products' complex": ["O -0.646 0.869 -1.711", "Si -1.393 -0.408 -1.040", "O -0.394 -1.264 -0.074", "O -1.993 -1.296 -2.256", "Si -1.872 -1.820 -3.814", "O 1.962 -1.947 -0.959", "O 1.112 2.150 -0.122", "O 0.283 1.359 2.403", "P 0.789 0.046 3.123", "O 2.294 -0.074 2.697", "O -0.033 -1.150 2.508", "O 0.663 0.043 4.596", "O 3.020 0.273 0.206", "O -2.253 1.565 2.210", "O -2.627 0.005 -0.031", "H -0.017 1.398 -1.153", "H 0.498 -1.556 -0.448", "H -3.145 -2.489 -4.165", "H -0.748 -2.780 -3.929", "H -1.638 -0.669 -4.718", "H 2.468 -1.162 -0.637", "H 1.258 3.104 -0.214", "H 2.461 1.049 -0.052", "H 0.817 2.002 0.806", "H 2.547 0.040 1.724", "H -0.171 -1.157 1.509", "H 2.025 -1.917 -1.927", "H 3.944 0.556 0.124", "H -2.543 2.468 2.005", "H -0.739 1.476 2.358", "H -3.478 0.255 -0.424", "H -2.451 1.033 1.404"], "saddle 3": ["O 1.042 1.257 0.129", "Si 0.513 0.130 1.256", "O 1.343 -0.083 2.672", "O -0.772 -0.800 0.847", "Si -1.316 -2.325 0.581", "O 1.670 -1.163 0.535", "O -2.861 1.488 1.080", "O -2.313 1.838 -3.505", "P -1.665 1.059 -2.256", "O -0.835 -0.098 -2.726", "O -0.742 2.196 -1.618", "O -2.827 0.754 -1.345", "O -0.611 1.349 1.945", "O 4.217 -1.158 1.198", "O 1.463 -1.261 -2.037", "H 1.799 1.003 -0.419", "H 1.012 0.429 3.423", "H -0.880 -3.223 1.679", "H -0.810 -2.853 -0.707", "H -2.796 -2.276 0.543", "H 1.621 -1.267 -0.478", "H -1.752 1.440 1.501", "H -2.853 1.214 0.084", "H -1.687 2.016 -4.227", "H 1.396 -2.162 -2.386", "H -0.071 1.864 -0.958", "H -0.250 2.237 2.091", "H -3.172 2.408 1.119", "H 4.507 -0.288 1.516", "H 4.391 -1.761 1.939", "H 2.639 -1.147 0.807", "H 0.603 -0.818 -2.282"], "intermediate 2": ["O 1.792 -0.603 2.554", "Si 0.929 0.071 1.302", "O 1.589 1.298 0.346", "O -0.436 -0.662 0.767", "Si -1.336 -1.827 0.065", "O 2.010 -1.133 0.214", "O -2.405 1.874 1.439", "O -1.420 2.938 -3.118", "P -1.128 1.979 -1.887", "O -0.675 0.667 -2.409", "O -0.067 2.740 -1.015", "O -2.464 1.947 -1.084", "O 0.028 1.205 2.247", "O 1.854 -3.682 0.968", "O 1.616 -0.740 -2.344", "H 1.515 -0.279 3.424", "H 2.320 1.062 -0.245", "H -0.636 -2.437 -1.090", "H -2.615 -1.235 -0.391", "H -1.626 -2.892 1.059", "H 1.964 -2.096 0.476", "H -3.003 1.184 1.767", "H -2.418 1.893 -0.044", "H -1.805 3.804 -2.893", "H 1.438 -1.545 -2.853", "H 0.588 2.178 -0.480", "H -1.492 1.612 1.759", "H 0.530 1.962 2.581", "H 1.423 -4.239 0.300", "H 1.293 -3.765 1.756", "H 1.857 -1.070 -0.781", "H 0.778 -0.211 -2.391"], "saddle 4": ["O 1.610 0.563 0.259", "Si 0.963 -0.221 1.586", "O 1.924 -0.471 2.908", "O -0.370 -1.125 1.333", "Si -0.981 -2.644 1.200", "O 2.008 -1.910 0.918", "O -2.016 1.848 0.825", "O -1.642 0.850 -3.514", "P -1.079 0.249 -2.138", "O -0.453 -1.068 -2.461", "O 0.033 1.340 -1.751", "O -2.175 0.261 -1.095", "O 0.074 1.141 2.142", "O -1.086 3.729 -0.715", "O 1.885 -2.121 -1.684", "H 2.328 0.119 -0.217", "H 1.754 0.131 3.647", "H -2.457 -2.529 1.238", "H -0.525 -3.485 2.334", "H -0.573 -3.277 -0.075", "H 1.994 -2.066 -0.080", "H -1.212 1.551 1.388", "H -2.112 1.145 0.044", "H -2.224 1.621 -3.404", "H 1.018 -1.724 -1.971", "H 0.619 1.074 -0.984", "H 0.589 1.948 2.296", "H -1.707 2.685 0.342", "H -0.575 3.057 -1.214", "H -0.423 4.327 -0.335", "H 2.932 -1.972 1.207", "H 1.881 -3.025 -2.030"]}, "notes_on_the_results": {"doubts": ["For saddle 4: the surface is so flat that the vibrations don't confirm it as a saddle."]}, "run_times": ["search by a learned potential (OrbMol-v2) plus a model of solvation (32 atoms): 844 s on 32 vCPUs (AMD EPYC).", "convergence of saddles, with the descents to their ends, by B3LYP-D4 in C-PCM water, in PySCF, 8 runs (32 atoms): 533 to 1,260 s each on 16 vCPUs (AMD EPYC, Intel Xeon).", "relaxation of the lowest candidates by B3LYP-D4 in C-PCM water, in PySCF, 5 runs (32 atoms): 283 to 897 s each on 16 vCPUs (AMD EPYC, Intel Xeon).", "vibrations by B3LYP-D4 in C-PCM water, in PySCF, 9 runs (32 atoms): 753 to 1,458 s each on 32 vCPUs (AMD EPYC, Intel Xeon).", "def2-TZVPD single points in PySCF, in four functionals in SMD water, and in ωB97M-V also in C-PCM and a vacuum, 11 runs (32 atoms): 984 to 1,334 s each on 8 vCPUs (AMD EPYC, Intel Xeon).", "search by a learned potential (OrbMol-v2) plus a model of solvation, 2 runs (12 to 20 atoms): 74 to 636 s each on 16 vCPUs (AMD EPYC, Intel Xeon).", "relaxation of the lowest candidates by B3LYP-D4 in C-PCM water, in PySCF, 2 runs (3 to 12 atoms): 17 to 195 s each on 4 vCPUs (AMD EPYC).", "vibrations by B3LYP-D4 in C-PCM water, in PySCF, 2 runs (3 to 12 atoms): 7 to 177 s each on 4 vCPUs (AMD EPYC).", "relaxation of the lowest candidates by B3LYP-D4 in C-PCM water, in PySCF (20 atoms): 182 s on 8 vCPUs (AMD EPYC).", "vibrations by B3LYP-D4 in C-PCM water, in PySCF (20 atoms): 343 s on 16 vCPUs (AMD EPYC).", "search by a learned potential (OrbMol-v2) plus a model of solvation (3 atoms): 10 s on 4 vCPUs (AMD EPYC).", "def2-TZVPD single points in PySCF, in four functionals in SMD water, and in ωB97M-V also in C-PCM and a vacuum, 3 runs (3 to 20 atoms): 18 to 464 s each on 4 vCPUs (AMD EPYC, Intel Xeon)."]}